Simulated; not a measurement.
{"property": "energy of a planar fault", "host": "CuAu", "host_structure": "L1₀", "fault": "coherent twin boundary on (1 1 1)", "series": ["The coherent twin boundary on (1 1 1) in L1₀ crystals", "Planar faults in L1₀ CuAu"], "definition": "The energy is the excess over the perfect crystal, for each unit of the fault's area. The crystal is mirrored across the boundary.", "method": "r²SCAN, with plane waves and PAW, in a periodic cell of 32 atoms with no vacuum, and two boundaries in its 36 Å. The learned potential PET-MAD relaxed 4 shaken starts, and 4 in cells doubled in the plane. r²SCAN relaxed the ideal structure, the potential's lowest and a shake of the best, with the atoms and the cell's third vector free. No atom was added or removed. The plane waves faded out smoothly about a cutoff of 450 eV, with Gaussian smearing of 0.2 eV, and energies are taken to zero width. It was relaxed on 14×9×1 k-points, and its energy is on 28×18×3. The DFT code's search for lower electronic states ran on each final structure, on the coarser mesh, and included magnetic ones. PBEsol, RPBE and LDA repeated it as single points on r²SCAN's structures, at 360, 360 and 360 eV. The structures were scaled by 0.993 for PBEsol, 1.021 for RPBE and 0.982 for LDA, which brings the pure host to that functional's own volume. There is no spin–orbit coupling, and no vibration or temperature. Neighbours are listed out to 3.28 Å, or to 1.22 times the nearest one's distance if that is more.", "known_errors": "Boundaries of this sort haven't been checked against measurements. Cells half as long again moved 14 faults' energies by 1.2 mJ/m² (0.5%) on average, and at most by 9 (2.5%). A search with about three times the starts changed none of 19 boundaries drawn at random. A metal's expansion is an estimate, corrected by the finer mesh's stress and a guessed stiffness, and can differ by 0.05 Å from its relaxed structure's.", "fault_energy_mJ_per_m2": {"LDA": 8.0}, "at_the_fault_r2SCAN": {"energy_for_each_cell_of_the_plane_meV": 3.9, "area_of_that_cell_ang2": 13.05, "on_the_coarser_mesh_mJ_per_m2": 12.9, "expansion_along_the_normal_ang": 0.01, "nearest_inequivalent_atoms": [{"element": "Au", "height_ang": -4.46, "neighbours_ang": "8 Cu at 2.690, 3 Au at 2.865, 1 Au at 2.874", "bader_charge_e": -0.36}, {"element": "Cu", "height_ang": -4.46, "neighbours_ang": "2 Au at 2.684, 6 Au at 2.690, 2 Cu at 2.864, 2 Cu at 2.872", "bader_charge_e": 0.36}, {"element": "Au", "height_ang": -2.23, "neighbours_ang": "2 Cu at 2.684, 6 Cu at 2.691, 2 Au at 2.864, 1 Au at 2.874, 1 Au at 2.909", "bader_charge_e": -0.36}, {"element": "Cu", "height_ang": -2.23, "neighbours_ang": "2 Au at 2.681, 6 Au at 2.691, 2 Cu at 2.864, 1 Cu at 2.873, 1 Cu at 2.882", "bader_charge_e": 0.36}, {"element": "Cu", "height_ang": 0.0, "neighbours_ang": "2 Au at 2.659, 4 Au at 2.691, 2 Au at 2.722, 2 Cu at 2.864, 2 Cu at 2.882", "bader_charge_e": 0.35}, {"element": "Au", "height_ang": 0.0, "neighbours_ang": "2 Cu at 2.659, 4 Cu at 2.681, 2 Cu at 2.722, 2 Au at 2.864, 2 Au at 2.909", "bader_charge_e": -0.36}]}, "starts_on_the_coarser_mesh_r2SCAN": [{"start": "the ideal structure", "atoms": 32, "energy_mJ_per_m2": 12.9, "sideways_move_from_the_ideal_ang": 0.0, "ended": "as the one given"}, {"start": "the potential's lowest", "atoms": 32, "energy_mJ_per_m2": 12.6, "sideways_move_from_the_ideal_ang": 0.05}, {"start": "a shake of the best", "atoms": 32, "energy_mJ_per_m2": 12.8, "sideways_move_from_the_ideal_ang": 0.03}], "perfect_crystal_r2SCAN": {"space_group": "P4/mmm (123)", "unstrained_cell_to_which_the_indices_refer": {"a_ang": 4.051, "b_ang": 4.051, "c_ang": 3.541, "alpha": 90.0, "beta": 90.0, "gamma": 90.0}, "bulk_modulus_at_fixed_shape_and_sites_GPa": 157, "atoms": [{"element": "Cu", "neighbours_ang": "8 Au at 2.690, 4 Cu at 2.864", "bader_charge_e": 0.35}, {"element": "Au", "neighbours_ang": "8 Cu at 2.690, 4 Au at 2.864", "bader_charge_e": -0.36}]}, "structure_r2SCAN": {"space_group": "Pmma (51)", "cell_ang": [[2.864, 0.0, 0.0], [0.0, 4.555, 0.0], [0.0, 0.0, 35.646]], "atoms_ang": ["Au 1.432 2.380 0.007", "Cu 0.000 0.103 0.007", "Au 1.432 4.180 2.235", "Cu 0.000 1.904 2.234", "Au 1.432 1.435 4.459", "Cu 0.000 3.713 4.463", "Au 1.432 3.252 6.686", "Cu 0.000 0.975 6.690", "Cu 0.000 2.802 8.919", "Au 1.432 0.562 8.919", "Cu 0.000 0.975 11.148", "Au 1.432 3.252 11.152", "Cu 0.000 3.713 13.374", "Au 1.432 1.435 13.379", "Cu 0.000 1.904 15.604", "Au 1.432 4.180 15.603", "Cu 0.000 0.103 17.830", "Au 1.432 2.380 17.830", "Cu 0.000 2.856 20.057", "Au 1.432 0.580 20.058", "Cu 0.000 1.047 22.286", "Au 1.432 3.325 22.282", "Cu 0.000 3.786 24.513", "Au 1.432 1.508 24.509", "Cu 0.000 1.958 26.742", "Au 1.432 4.198 26.742", "Au 1.432 1.508 28.975", "Cu 0.000 3.786 28.971", "Au 1.432 3.325 31.202", "Cu 0.000 1.047 31.197", "Au 1.432 0.580 33.426", "Cu 0.000 2.856 33.427"]}, "run_times": ["r²SCAN relaxation of the perfect crystal, in the DFT code (2 atoms): 34 s on 8 vCPUs (AMD EPYC).", "a search of a boundary's structures on the learned potential PET-MAD (32 atoms): 37 s on 16 vCPUs (AMD EPYC).", "r²SCAN relaxation of a fault, with single points of it and of the perfect crystal, in the DFT code (32 atoms): 1,900 s on 16 vCPUs (AMD EPYC 9755).", "PBEsol search for the perfect crystal's volume, in the DFT code (2 atoms): 20 s on 8 vCPUs (Intel Xeon).", "PBEsol single points on r²SCAN's structures, in the DFT code (32 atoms): 516 s on 16 vCPUs (AMD EPYC 9755).", "RPBE search for the perfect crystal's volume, in the DFT code (2 atoms): 28 s on 8 vCPUs (Intel Xeon).", "RPBE single points on r²SCAN's structures, in the DFT code (32 atoms): 174 s on 16 vCPUs (AMD EPYC).", "LDA search for the perfect crystal's volume, in the DFT code (2 atoms): 18 s on 8 vCPUs (Intel Xeon).", "LDA single points on r²SCAN's structures, in the DFT code (32 atoms): 341 s on 16 vCPUs (AMD EPYC 9755)."]}